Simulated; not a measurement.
{"series": "Ordered monolayers: R = phenyl; bare TiC(100); 3.57 molecules per nm²", "what_changes": "the head", "about": "These values are gathered from the members' own records, and the series may have further members that aren't given here. A pair of members is compared in the methods that have both. The methods disagree on it if two put it in opposite orders, each by more than any stated margin, and it's otherwise too close to tell if one is within that margin. Signs are counted likewise. A percentage is null where the mean size is within the margin. Agreement between methods doesn't show that they're right.", "quantities": [{"quantity": "the energy of the equation, per molecule, in eV", "methods_and_checks": ["Plane-wave PAW DFT in VASP 6.6.1, at 0 K with no vibrations. rev-vdW-DF2 relaxed the structures, and r²SCAN+rVV10, optB88-vdW and BEEF-vdW are single points on those. This slab is thin: with four more planes, two layers' changes of work function moved by 0.10 and 0.06 eV (5 and 19%), and the energy moved by at most 0.05 eV (4%). These calculations missed our marks against measured monolayers, as their changes of work function are off by 69 to 87%, mostly too negative, and their energies are unchecked. A second, harder search of 55 random layers found a packing over 0.1 eV lower for 3 of them, by up to 0.3 eV (16%). It moved their changes of work function, which depend strongly on the packing, by about 0.14 eV (12%) on average, and by up to 1.6 eV."], "members": [{"member": "R–COOH → RCOO* + ½ H₂", "rev-vdW-DF2": -1.3, "r²SCAN+rVV10": -1.38, "optB88-vdW": -1.57, "BEEF-vdW": -1.07}, {"member": "R–PO(OH)₂ → RPO₃H* + ½ H₂", "rev-vdW-DF2": -2.12, "r²SCAN+rVV10": -2.25, "optB88-vdW": -2.44, "BEEF-vdW": -1.66}, {"member": "R–SH → RS* + ½ H₂", "rev-vdW-DF2": -1.14, "r²SCAN+rVV10": -1.14, "optB88-vdW": -1.21, "BEEF-vdW": -0.66}], "agreement": {"margin": 0.1, "all methods": {"on_each_member's_sign": {"agree": 3, "disagree": 0}, "on_each_pair's_order": {"agree": 3, "disagree": 0}}, "r²SCAN+rVV10 against rev-vdW-DF2": {"on_each_member's_sign": {"agree": 3, "disagree": 0}, "on_each_pair's_order": {"agree": 3, "disagree": 0}, "mean_difference": -0.07, "mean_absolute_difference_as_percent_of_the_mean_size": 4.6, "mean_absolute_difference_in_changes_between_members_as_percent_of_their_mean_size": 13.3}, "optB88-vdW against rev-vdW-DF2": {"on_each_member's_sign": {"agree": 3, "disagree": 0}, "on_each_pair's_order": {"agree": 3, "disagree": 0}, "mean_difference": -0.22, "mean_absolute_difference_as_percent_of_the_mean_size": 14.5, "mean_absolute_difference_in_changes_between_members_as_percent_of_their_mean_size": 25.5}, "BEEF-vdW against rev-vdW-DF2": {"on_each_member's_sign": {"agree": 3, "disagree": 0}, "on_each_pair's_order": {"agree": 3, "disagree": 0}, "mean_difference": 0.39, "mean_absolute_difference_as_percent_of_the_mean_size": 25.7, "mean_absolute_difference_in_changes_between_members_as_percent_of_their_mean_size": 25.5}}}, {"quantity": "the change of work function, in eV", "methods_and_checks": ["Plane-wave PAW DFT in VASP 6.6.1, at 0 K with no vibrations. rev-vdW-DF2 relaxed the structures, and r²SCAN+rVV10, optB88-vdW and BEEF-vdW are single points on those. This slab is thin: with four more planes, two layers' changes of work function moved by 0.10 and 0.06 eV (5 and 19%), and the energy moved by at most 0.05 eV (4%). These calculations missed our marks against measured monolayers, as their changes of work function are off by 69 to 87%, mostly too negative, and their energies are unchecked. A second, harder search of 55 random layers found a packing over 0.1 eV lower for 3 of them, by up to 0.3 eV (16%). It moved their changes of work function, which depend strongly on the packing, by about 0.14 eV (12%) on average, and by up to 1.6 eV."], "members": [{"member": "R–COOH → RCOO* + ½ H₂", "rev-vdW-DF2": -0.77, "r²SCAN+rVV10": -0.76, "optB88-vdW": -0.75, "BEEF-vdW": -0.63}, {"member": "R–PO(OH)₂ → RPO₃H* + ½ H₂", "rev-vdW-DF2": -0.47, "r²SCAN+rVV10": -0.43, "optB88-vdW": -0.44, "BEEF-vdW": -0.32}, {"member": "R–SH → RS* + ½ H₂", "rev-vdW-DF2": -1.61, "r²SCAN+rVV10": -1.7, "optB88-vdW": -1.59, "BEEF-vdW": -1.5}], "agreement": {"margin": 0.3, "all methods": {"on_each_member's_sign": {"agree": 3, "disagree": 0}, "on_each_pair's_order": {"agree": 2, "disagree": 0, "too_close_to_tell": 1}}, "r²SCAN+rVV10 against rev-vdW-DF2": {"on_each_member's_sign": {"agree": 3, "disagree": 0}, "on_each_pair's_order": {"agree": 2, "disagree": 0, "too_close_to_tell": 1}, "mean_difference": -0.0133, "mean_absolute_difference_as_percent_of_the_mean_size": 4.9, "mean_absolute_difference_in_changes_between_members_as_percent_of_their_mean_size": 11.4}, "optB88-vdW against rev-vdW-DF2": {"on_each_member's_sign": {"agree": 3, "disagree": 0}, "on_each_pair's_order": {"agree": 2, "disagree": 0, "too_close_to_tell": 1}, "mean_difference": 0.0233, "mean_absolute_difference_as_percent_of_the_mean_size": 2.5, "mean_absolute_difference_in_changes_between_members_as_percent_of_their_mean_size": 0.9}, "BEEF-vdW against rev-vdW-DF2": {"on_each_member's_sign": {"agree": 3, "disagree": 0}, "on_each_pair's_order": {"agree": 2, "disagree": 0, "too_close_to_tell": 1}, "mean_difference": 0.133, "mean_absolute_difference_as_percent_of_the_mean_size": 14.0, "mean_absolute_difference_in_changes_between_members_as_percent_of_their_mean_size": 3.5}}}]}